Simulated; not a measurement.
{"series": "added HCl (3/2 for each (1×1) cell), on bare (110) faces of the class: oxide", "what_changes": "the material, and with it the slab's cell and thickness", "about": "These values are gathered from the members' own records, and the series may have further members that aren't given here. A pair of members is compared in the methods that have both. The methods disagree on it if two put it in opposite orders, each by more than any stated margin, and it's otherwise too close to tell if one is within that margin. Signs are counted likewise. A percentage is null where the mean size is within the margin. Agreement between methods doesn't show that they're right.", "quantities": [{"quantity": "the mean energy of HCl(g) → HCl(surface, split or whole), in eV", "methods_and_checks": ["r²SCAN+rVV10, on the lowest structures that a search on learned potentials and DFT's relaxations found. A mean or a change counts from the starting surface. RPBE, rev-vdW-DF2 and HSE06 are single points on the r²SCAN+rVV10 structures and lattice, and of those only rev-vdW-DF2 has dispersion. The cell keeps the untreated lattice, so a modified layer can be strained. Energies have no zero-point, thermal or spin–orbit terms, and none is a barrier. These values haven't been checked against measurements."], "members": [{"member": "bare rutile GeO₂(110), at 8.4 per nm²", "note": "The added atoms lie on the surface, and break none of its back bonds. Still whole: 3 of the 9 HCl.", "r²SCAN+rVV10": -0.96, "RPBE": -0.21, "rev-vdW-DF2": -0.8, "HSE06": -0.65}, {"member": "bare rutile SnO₂(110), at 7.0 per nm²", "note": "Back bonds broken in the cell: 2. Added atoms that lie beneath a neighbour, other than H on N, O or a halogen: 0. Still whole: 2 of the 9 HCl. New bonds among the surface's own atoms: 1 Sn–O. Formed, and still on the surface: 1 H₂O (1 bonded to an atom of the surface).", "r²SCAN+rVV10": -1.6, "RPBE": -0.81, "rev-vdW-DF2": -1.36, "HSE06": -1.3}, {"member": "bare rutile TiO₂(110), at 7.8 per nm²", "note": "Back bonds broken in the cell: 4. Added atoms that lie beneath a neighbour, other than H on N, O or a halogen: 0. Still whole: 2 of the 9 HCl. New bonds among the surface's own atoms: 2 Ti–O. Formed, and still on the surface: 2 H₂O (2 bonded to an atom of the surface).", "r²SCAN+rVV10": -0.91, "RPBE": -0.16, "rev-vdW-DF2": -0.78, "HSE06": -0.59}], "agreement": {"margin": 0.03, "all methods": {"on_each_member's_sign": {"agree": 3, "disagree": 0}, "on_each_pair's_order": {"agree": 2, "disagree": 0, "too_close_to_tell": 1}}, "RPBE against r²SCAN+rVV10": {"on_each_member's_sign": {"agree": 3, "disagree": 0}, "on_each_pair's_order": {"agree": 3, "disagree": 0}, "mean_difference": 0.763, "mean_absolute_difference_as_percent_of_the_mean_size": 66.0, "mean_absolute_difference_in_changes_between_members_as_percent_of_their_mean_size": 5.8}, "rev-vdW-DF2 against r²SCAN+rVV10": {"on_each_member's_sign": {"agree": 3, "disagree": 0}, "on_each_pair's_order": {"agree": 2, "disagree": 0, "too_close_to_tell": 1}, "mean_difference": 0.177, "mean_absolute_difference_as_percent_of_the_mean_size": 15.3, "mean_absolute_difference_in_changes_between_members_as_percent_of_their_mean_size": 15.9}, "HSE06 against r²SCAN+rVV10": {"on_each_member's_sign": {"agree": 3, "disagree": 0}, "on_each_pair's_order": {"agree": 3, "disagree": 0}, "mean_difference": 0.31, "mean_absolute_difference_as_percent_of_the_mean_size": 26.8, "mean_absolute_difference_in_changes_between_members_as_percent_of_their_mean_size": 2.9}}}, {"quantity": "the rise of the vacuum level over the slab's inside, in eV", "methods_and_checks": [{"for": ["bare rutile GeO₂(110), at 8.4 per nm²"], "about": "r²SCAN+rVV10, on the lowest structures that a search on learned potentials and DFT's relaxations found. A mean or a change counts from the starting surface. RPBE, rev-vdW-DF2 and HSE06 are single points on the r²SCAN+rVV10 structures and lattice, and of those only rev-vdW-DF2 has dispersion. The cell keeps the untreated lattice, so a modified layer can be strained. Energies have no zero-point, thermal or spin–orbit terms, and none is a barrier. These values haven't been checked against measurements."}, {"for": ["bare rutile SnO₂(110), at 7.0 per nm²", "bare rutile TiO₂(110), at 7.8 per nm²"], "about": "r²SCAN+rVV10, on the lowest structures that a search on learned potentials and DFT's relaxations found. A mean or a change counts from the starting surface. RPBE, rev-vdW-DF2 and HSE06 are single points on the r²SCAN+rVV10 structures and lattice, and of those only rev-vdW-DF2 has dispersion. The cell keeps the untreated lattice, so a modified layer can be strained. Energies have no zero-point, thermal or spin–orbit terms, and none is a barrier. These values haven't been checked against measurements. A rebuilt layer's shift of levels depends on the structure that its search ended in, which all the methods share. In 76 such layers a second search moved it by a mean 22% (0.24 eV) in r²SCAN+rVV10, and by up to 2 eV, with a change of sign. It moved 78 plain overlayers' shifts by a mean 4%, and seven of those by 0.05 to 0.5 eV."}], "members": [{"member": "bare rutile GeO₂(110), at 8.4 per nm²", "r²SCAN+rVV10": 0.35, "RPBE": 0.45, "rev-vdW-DF2": 0.3, "HSE06": 0.36}, {"member": "bare rutile SnO₂(110), at 7.0 per nm²", "r²SCAN+rVV10": 0.36, "RPBE": 0.47, "rev-vdW-DF2": 0.33, "HSE06": 0.36}, {"member": "bare rutile TiO₂(110), at 7.8 per nm²", "r²SCAN+rVV10": 1.32, "RPBE": 1.37, "rev-vdW-DF2": 1.19, "HSE06": 1.41}], "agreement": {"margin": 0.03, "all methods": {"on_each_member's_sign": {"agree": 3, "disagree": 0}, "on_each_pair's_order": {"agree": 2, "disagree": 0, "too_close_to_tell": 1}}, "RPBE against r²SCAN+rVV10": {"on_each_member's_sign": {"agree": 3, "disagree": 0}, "on_each_pair's_order": {"agree": 2, "disagree": 0, "too_close_to_tell": 1}, "mean_difference": 0.0867, "mean_absolute_difference_as_percent_of_the_mean_size": 12.8, "mean_absolute_difference_in_changes_between_members_as_percent_of_their_mean_size": 6.2}, "rev-vdW-DF2 against r²SCAN+rVV10": {"on_each_member's_sign": {"agree": 3, "disagree": 0}, "on_each_pair's_order": {"agree": 2, "disagree": 0, "too_close_to_tell": 1}, "mean_difference": -0.07, "mean_absolute_difference_as_percent_of_the_mean_size": 10.3, "mean_absolute_difference_in_changes_between_members_as_percent_of_their_mean_size": 10.3}, "HSE06 against r²SCAN+rVV10": {"on_each_member's_sign": {"agree": 3, "disagree": 0}, "on_each_pair's_order": {"agree": 2, "disagree": 0, "too_close_to_tell": 1}, "mean_difference": 0.0333, "mean_absolute_difference_as_percent_of_the_mean_size": 4.9, "mean_absolute_difference_in_changes_between_members_as_percent_of_their_mean_size": 9.3}}}]}